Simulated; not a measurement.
{"series": "Adsorption of compounds of Zr on hydroxylated bixbyite Y₂O₃(111), with 3.1 bridging OH per nm²", "what_changes": "the ligands", "about": "These values are gathered from the members' own records, and the series may have further members that aren't given here. A pair of members is compared in the methods that have both. The methods disagree on it if two put it in opposite orders, each by more than any stated margin, and it's otherwise too close to tell if one is within that margin. Signs are counted likewise. A percentage is null where the mean size is within the margin. Agreement between methods doesn't show that they're right.", "quantities": [{"quantity": "adsorption energy, in eV", "methods_and_checks": ["Plane-wave PAW DFT, with one adsorbate in a periodic slab's cell. A learned potential proposed the poses, r²SCAN+rVV10 relaxed the best, and the other functionals took its lowest structure, which they relaxed again on metals and left as it was elsewhere, so another form may be lower in them. Each value is for the lowest structure found in which the adsorbate stays whole, counted from the clean slab and the free adsorbate, and is negative for binding. A member that reacted in every start, or in effect in its lowest structure, is missing. Reactions weren't searched for and no barrier was calculated, so a member with no remark on a lower product may be only metastable too. Members can also differ in their cell, as each one's coverage shows, and unlike surfaces in their slab's thickness and in how fully they're ended."], "members": [{"member": "ZrCl4", "note": "0.5 per nm²; Zr bonded to the surface's O at 2.02 Å, hydrogen-bonded, with 3 Y–O bonds of the slab opened; the search also met a lower product of a reaction, at -5.35 eV in r²SCAN+rVV10; its class is unchecked against measurements", "r²SCAN+rVV10": -3.56, "rev-vdW-DF2": -3.04, "RPBE-D3": -2.76, "HSE06-D3": -3.9, "ωB97M-V": -3.71}, {"member": "Zr(NMe2)4", "note": "0.5 per nm²; Zr bonded to the surface's O at 1.96 Å, with 1 O–H bond of the slab opened; its class is unchecked against measurements", "r²SCAN+rVV10": -2.79, "rev-vdW-DF2": -2.26, "RPBE-D3": -2.33, "HSE06-D3": -3.04, "ωB97M-V": -2.93}, {"member": "ZrCp(NMe2)3", "note": "0.5 per nm²; Zr bonded to the surface's O at 2.13 Å; its class is unchecked against measurements", "r²SCAN+rVV10": -1.94, "rev-vdW-DF2": -1.41, "RPBE-D3": -1.38, "HSE06-D3": -2.14, "ωB97M-V": -2.04}, {"member": "Zr(NEtMe)4", "note": "0.5 per nm²; Zr bonded to the surface's O at 2.18 Å; its class is unchecked against measurements", "r²SCAN+rVV10": -2.27, "rev-vdW-DF2": -1.72, "RPBE-D3": -1.77, "HSE06-D3": -2.52, "ωB97M-V": -2.45}], "agreement": {"margin": 0.05, "all methods": {"on_each_member's_sign": {"agree": 4, "disagree": 0}, "on_each_pair's_order": {"agree": 6, "disagree": 0}}, "rev-vdW-DF2 against r²SCAN+rVV10": {"on_each_member's_sign": {"agree": 4, "disagree": 0}, "on_each_pair's_order": {"agree": 6, "disagree": 0}, "mean_difference": 0.533, "mean_absolute_difference_as_percent_of_the_mean_size": 20.2, "mean_absolute_difference_in_changes_between_members_as_percent_of_their_mean_size": 1.7}, "RPBE-D3 against r²SCAN+rVV10": {"on_each_member's_sign": {"agree": 4, "disagree": 0}, "on_each_pair's_order": {"agree": 6, "disagree": 0}, "mean_difference": 0.58, "mean_absolute_difference_as_percent_of_the_mean_size": 22.0, "mean_absolute_difference_in_changes_between_members_as_percent_of_their_mean_size": 20.1}, "HSE06-D3 against r²SCAN+rVV10": {"on_each_member's_sign": {"agree": 4, "disagree": 0}, "on_each_pair's_order": {"agree": 6, "disagree": 0}, "mean_difference": -0.26, "mean_absolute_difference_as_percent_of_the_mean_size": 9.8, "mean_absolute_difference_in_changes_between_members_as_percent_of_their_mean_size": 7.8}, "ωB97M-V against r²SCAN+rVV10": {"on_each_member's_sign": {"agree": 4, "disagree": 0}, "on_each_pair's_order": {"agree": 6, "disagree": 0}, "mean_difference": -0.143, "mean_absolute_difference_as_percent_of_the_mean_size": 5.4, "mean_absolute_difference_in_changes_between_members_as_percent_of_their_mean_size": 4.6}}}]}